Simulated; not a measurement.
{"series": "The slip by 1/3[-1 2 -1 0] on (1 0 -1 0) in wurtzite ZnO, by free carriers", "what_changes": "the free carriers", "about": "These values are gathered from the members' own records, and the series may have further members that aren't given here. A pair of members is compared in the methods that have both. The methods disagree on it if two put it in opposite orders, each by more than any stated margin, and it's otherwise too close to tell if one is within that margin. Signs are counted likewise. A percentage is null where the mean size is within the margin. Agreement between methods doesn't show that they're right.", "quantities": [{"quantity": "the highest energy on the straight path, in mJ/m²", "methods_and_checks": [{"for": ["10×10²⁰ free electrons per cm³", "2×10²⁰ free electrons per cm³", "2×10²⁰ free holes per cm³", "10×10²⁰ free holes per cm³"], "about": "r²SCAN relaxed a member in the DFT code, with plane waves and PAW, and any other functional is a single point on that structure, scaled to its own volume but for HSE06 and TASK. The carriers have a uniform background of opposite charge in place of dopants, in the neutral crystal's lattice. The smearing weakens their binding, and a deep level can draw only on the carriers of this short cell. The energy of slip hasn't been checked against measurements. The effect of strain or of carriers hasn't been checked against measurements."}, {"for": ["none"], "about": "r²SCAN relaxed a member in the DFT code, with plane waves and PAW, and any other functional is a single point on that structure, scaled to its own volume but for HSE06 and TASK. The energy of slip hasn't been checked against measurements."}], "members": [{"member": "10×10²⁰ free electrons per cm³", "r2SCAN": 1120.0, "HSE06": 1174.0, "PBEsol": 1065.0, "LDA": 1130.0}, {"member": "2×10²⁰ free electrons per cm³", "r2SCAN": 1143.0, "HSE06": 1203.0, "PBEsol": 1088.0, "LDA": 1154.0}, {"member": "none", "r2SCAN": 1151.0, "HSE06": 1212.0, "PBEsol": 1095.0, "LDA": 1162.0}, {"member": "2×10²⁰ free holes per cm³", "r2SCAN": 1151.0, "HSE06": 1212.0, "PBEsol": 1096.0, "LDA": 1163.0}, {"member": "10×10²⁰ free holes per cm³", "note": "In HSE06 the DFT code warned of excitonic_instability. That is a numerical caution on a cell with little or no gap, and not a finding.", "r2SCAN": 1154.0, "HSE06": 1209.0, "PBEsol": 1100.0, "LDA": 1168.0}], "agreement": {"margin": 5.0, "all methods": {"on_each_member's_sign": {"agree": 5, "disagree": 0}, "on_each_pair's_order": {"agree": 7, "disagree": 0, "too_close_to_tell": 3}}, "HSE06 against r2SCAN": {"on_each_member's_sign": {"agree": 5, "disagree": 0}, "on_each_pair's_order": {"agree": 7, "disagree": 0, "too_close_to_tell": 3}, "mean_difference": 58.2, "mean_absolute_difference_as_percent_of_the_mean_size": 5.1, "mean_absolute_difference_in_changes_between_members_as_percent_of_their_mean_size": 26.3}, "PBEsol against r2SCAN": {"on_each_member's_sign": {"agree": 5, "disagree": 0}, "on_each_pair's_order": {"agree": 7, "disagree": 0, "too_close_to_tell": 3}, "mean_difference": -55.0, "mean_absolute_difference_as_percent_of_the_mean_size": 4.8, "mean_absolute_difference_in_changes_between_members_as_percent_of_their_mean_size": 5.3}, "LDA against r2SCAN": {"on_each_member's_sign": {"agree": 5, "disagree": 0}, "on_each_pair's_order": {"agree": 7, "disagree": 0, "too_close_to_tell": 3}, "mean_difference": 11.6, "mean_absolute_difference_as_percent_of_the_mean_size": 1.0, "mean_absolute_difference_in_changes_between_members_as_percent_of_their_mean_size": 11.8}}}]}